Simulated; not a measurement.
{"series": "Adsorption of the hydrides of group 16 on Si(100)-(2×1), with one H on each dimer atom", "what_changes": "the element", "about": "These values are gathered from the members' own records, and the series may have further members that aren't given here. A pair of members is compared in the methods that have both. The methods disagree on it if two put it in opposite orders, each by more than any stated margin, and it's otherwise too close to tell if one is within that margin. Signs are counted likewise. A percentage is null where the mean size is within the margin. Agreement between methods doesn't show that they're right.", "quantities": [{"quantity": "adsorption energy, in eV", "methods_and_checks": ["Plane-wave PAW DFT, with one adsorbate in a periodic slab's cell. A learned potential proposed the poses, r²SCAN+rVV10 relaxed the best, and the other functionals took its lowest structure, which they relaxed again on metals and left as it was elsewhere, so another form may be lower in them. Each value is for the lowest structure found in which the adsorbate stays whole, counted from the clean slab and the free adsorbate, and is negative for binding. A member that reacted in every start, or in effect in its lowest structure, is missing. Reactions weren't searched for and no barrier was calculated, so a member with no remark on a lower product may be only metastable too. Members can also differ in their cell, as each one's coverage shows, and unlike surfaces in their slab's thickness and in how fully they're ended."], "members": [{"member": "H2O", "note": "0.8 per nm²; no bond to the surface; its class is unchecked against measurements", "r²SCAN+rVV10": -0.25, "rev-vdW-DF2": -0.21, "RPBE-D3": -0.18, "HSE06-D3": -0.23, "ωB97M-V": -0.26}, {"member": "H2S", "note": "0.8 per nm²; no bond to the surface; its class is unchecked against measurements", "r²SCAN+rVV10": -0.19, "rev-vdW-DF2": -0.19, "RPBE-D3": -0.18, "HSE06-D3": -0.27, "ωB97M-V": -0.25}, {"member": "H2Se", "note": "0.8 per nm²; no bond to the surface; its class is unchecked against measurements", "r²SCAN+rVV10": -0.17, "rev-vdW-DF2": -0.17, "RPBE-D3": -0.19, "HSE06-D3": -0.27, "ωB97M-V": -0.21}], "agreement": {"margin": 0.05, "all methods": {"on_each_member's_sign": {"agree": 3, "disagree": 0}, "on_each_pair's_order": {"agree": 0, "disagree": 0, "too_close_to_tell": 3}}, "rev-vdW-DF2 against r²SCAN+rVV10": {"on_each_member's_sign": {"agree": 3, "disagree": 0}, "on_each_pair's_order": {"agree": 0, "disagree": 0, "too_close_to_tell": 3}, "mean_difference": 0.0133, "mean_absolute_difference_as_percent_of_the_mean_size": 6.6, "mean_absolute_difference_in_changes_between_members_as_percent_of_their_mean_size": 50.0}, "RPBE-D3 against r²SCAN+rVV10": {"on_each_member's_sign": {"agree": 3, "disagree": 0}, "on_each_pair's_order": {"agree": 0, "disagree": 0, "too_close_to_tell": 3}, "mean_difference": 0.02, "mean_absolute_difference_as_percent_of_the_mean_size": 16.4, "mean_absolute_difference_in_changes_between_members_as_percent_of_their_mean_size": 112.5}, "HSE06-D3 against r²SCAN+rVV10": {"on_each_member's_sign": {"agree": 3, "disagree": 0}, "on_each_pair's_order": {"agree": 0, "disagree": 0, "too_close_to_tell": 3}, "mean_difference": -0.0533, "mean_absolute_difference_as_percent_of_the_mean_size": 32.8, "mean_absolute_difference_in_changes_between_members_as_percent_of_their_mean_size": 150.0}, "ωB97M-V against r²SCAN+rVV10": {"on_each_member's_sign": {"agree": 3, "disagree": 0}, "on_each_pair's_order": {"agree": 0, "disagree": 0, "too_close_to_tell": 3}, "mean_difference": -0.0367, "mean_absolute_difference_as_percent_of_the_mean_size": 18.0, "mean_absolute_difference_in_changes_between_members_as_percent_of_their_mean_size": 62.5}}}]}